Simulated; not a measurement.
{"material": "amorphous Si₇₀Ta₂₄Sc₆ oxide", "family": "silicate, aluminate and oxynitride glasses", "design": {"Al": 0, "Mg": 0, "Sr": 0, "La": 0, "Y": 0, "Sc": 6, "Ta": 24, "Ti": 0, "nitrogen": 0}, "nominal_atomic_percent": {"Si": 22.65, "Ta": 7.77, "Sc": 1.94, "O": 67.64}, "method": "One small cell of this glass, which a learned potential quenched from the melt. r²SCAN in the DFT code relaxed the atoms without spin, in a cell whose volume the potential had set, and HSE06 was run on the result. A gap lies between a cell's highest filled and lowest empty levels at Γ, so tail and defect states count. The formation energy is from the elements' crystals and O₂ and N₂ molecules, with no correction. The quench is many orders of magnitude faster than any real melt's, and the glass has no hydrogen or pores, so a deposited film may be denser or lighter. This composition may crystallise or unmix when it is really melted.", "check_against_measurements": "None of these values has been checked against measurements.", "atoms_in_the_cell": {"O": 54, "Sc": 2, "Si": 18, "Ta": 6}, "shows_crystalline_order": false, "formation_energy_ev_per_atom": -2.96, "r2scan_gap_ev": 3.71, "hse06_gap_ev": 4.831, "relaxation": {"converged": true, "steps": 12, "energy_change_ev": -0.304, "largest_force_left_ev_per_angstrom": 0.063}, "structure_from_the_learned_potential": {"cubic_cell_side_angstrom": 10.768, "positions_angstrom": {"O": [[5.612, 0.424, 9.925], [5.554, 0.521, 4.948], [4.684, 5.468, 1.114], [8.095, 5.926, 8.098], [10.672, 10.301, 10.522], [10.514, 2.275, 10.432], [1.705, 4.328, 4.815], [4.19, 8.774, 8.825], [0.5, 5.434, 2.783], [0.128, 0.021, 3.851], [7.157, 10.194, 1.149], [1.687, 4.155, 9.715], [0.12, 2.739, 3.359], [1.475, 7.602, 6.622], [3.171, 6.313, 9.215], [0.768, 2.29, 8.109], [5.189, 6.6, 3.8], [1.51, 10.666, 7.28], [6.812, 2.861, 5.215], [8.83, 9.47, 3.149], [7.76, 7.101, 3.238], [4.237, 3.904, 9.345], [9.042, 8.128, 0.494], [2.336, 3.587, 2.298], [10.125, 7.952, 8.545], [3.885, 9.33, 5.774], [5.962, 8.014, 1.628], [9.698, 0.994, 1.7], [4.217, 3.585, 5.184], [2.62, 6.981, 2.788], [3.809, 2.164, 0.665], [8.416, 3.494, 7.12], [6.059, 2.143, 7.614], [6.036, 9.751, 7.105], [10.071, 4.383, 8.929], [0.325, 8.105, 3.323], [2.74, 4.562, 7.256], [6.048, 4.668, 7.091], [1.785, 8.515, 9.428], [6.902, 9.125, 9.48], [5.948, 2.964, 2.679], [5.865, 7.206, 7.942], [6.351, 2.897, 10.286], [3.309, 1.412, 8.503], [3.694, 1.547, 3.263], [10.079, 5.62, 6.555], [2.367, 2.145, 6.148], [9.914, 8.806, 5.496], [0.768, 7.314, 0.863], [8.382, 0.629, 10.056], [6.289, 8.822, 4.638], [7.152, 6.585, 5.717], [1.551, 1.096, 1.858], [3.611, 8.005, 0.548]], "Sc": [[2.64, 9.118, 7.25], [5.253, 3.593, 0.941]], "Si": [[5.8, 8.763, 8.356], [1.04, 6.943, 2.441], [2.753, 3.693, 5.873], [6.843, 3.273, 6.751], [10.211, 9.311, 3.953], [7.02, 10.531, 10.349], [2.96, 4.741, 8.87], [2.869, 2.051, 1.963], [6.578, 7.24, 4.35], [9.785, 0.89, 0.08], [5.395, 9.811, 5.578], [0.174, 1.222, 2.732], [0.389, 3.253, 9.328], [1.99, 1.394, 7.532], [6.743, 6.104, 7.203], [9.185, 4.794, 7.672], [3.206, 7.809, 9.801], [1.142, 4.028, 3.32]], "Ta": [[10.743, 8.447, 10.306], [7.803, 8.519, 1.861], [5.031, 2.09, 9.19], [10.464, 7.479, 6.743], [4.404, 6.981, 2.034], [5.237, 2.276, 4.225]]}}, "structure_relaxed_by_dft": {"cubic_cell_side_angstrom": 10.768, "positions_angstrom": {"O": [[5.555, 0.441, 10.017], [5.363, 0.469, 5.032], [4.619, 5.234, 1.333], [8.098, 5.948, 8.149], [10.608, 10.283, 10.533], [10.502, 2.23, 10.296], [1.709, 4.336, 4.755], [4.133, 8.777, 8.805], [0.46, 5.501, 2.781], [0.157, 0.062, 3.806], [7.077, 10.096, 1.201], [1.741, 4.054, 9.638], [0.114, 2.778, 3.338], [1.34, 7.613, 6.624], [3.075, 6.314, 9.106], [0.747, 2.306, 7.943], [5.282, 6.599, 3.799], [1.601, 10.686, 7.22], [6.771, 2.782, 5.359], [8.935, 9.461, 2.977], [7.826, 7.182, 3.316], [4.303, 3.998, 9.22], [9.022, 8.005, 0.418], [2.258, 3.669, 2.192], [10.064, 8.044, 8.519], [3.872, 9.152, 5.799], [6.104, 7.681, 1.477], [9.709, 1.07, 1.671], [4.254, 3.689, 5.063], [2.659, 6.948, 2.78], [3.874, 2.279, 0.627], [8.402, 3.509, 7.201], [6.04, 2.188, 7.791], [6.016, 9.7, 7.116], [10.134, 4.421, 8.896], [0.411, 8.132, 3.42], [2.718, 4.568, 7.166], [6.061, 4.691, 7.095], [1.752, 8.488, 9.449], [6.853, 9.137, 9.513], [6.223, 2.651, 2.816], [5.841, 7.184, 8.036], [6.345, 2.95, 10.394], [3.279, 1.515, 8.516], [3.708, 1.743, 3.189], [10.025, 5.684, 6.551], [2.496, 2.146, 6.069], [9.833, 8.87, 5.451], [0.773, 7.442, 0.929], [8.306, 0.626, 10.133], [6.279, 8.857, 4.614], [7.169, 6.691, 5.806], [1.559, 1.173, 1.802], [3.69, 7.828, 0.498]], "Sc": [[2.6, 9.079, 7.232], [5.475, 3.455, 1.215]], "Si": [[5.758, 8.755, 8.39], [1.081, 6.988, 2.487], [2.799, 3.717, 5.778], [6.821, 3.261, 6.864], [10.226, 9.354, 3.913], [6.941, 10.519, 10.416], [2.964, 4.727, 8.773], [2.854, 2.166, 1.889], [6.625, 7.281, 4.393], [9.74, 0.916, 0.068], [5.346, 9.742, 5.61], [0.188, 1.275, 2.7], [0.415, 3.226, 9.215], [2.042, 1.436, 7.46], [6.743, 6.125, 7.264], [9.181, 4.825, 7.686], [3.19, 7.772, 9.781], [1.116, 4.081, 3.27]], "Ta": [[10.716, 8.454, 10.305], [7.816, 8.435, 1.802], [4.962, 2.166, 9.349], [10.341, 7.548, 6.722], [4.453, 6.852, 2.05], [5.249, 2.214, 4.303]]}}, "run_times": ["a learned potential's quench at 7 K/ps in LAMMPS, 4 melts to a run, 4 runs (399 to 402 atoms): 4,258 to 4,315 s each on 4 vCPUs (AMD EPYC).", "a learned potential's quench of 6 small cells in LAMMPS (80 atoms): 167 s on 4 vCPUs (AMD EPYC).", "r²SCAN relaxation, 6 runs (80 to 81 atoms): 61 to 147 s each on 16 vCPUs (AMD EPYC, Intel Xeon).", "r²SCAN single point, 6 runs (80 to 81 atoms): 7 to 14 s each on 16 vCPUs (AMD EPYC, Intel Xeon).", "HSE06 single point, 6 runs (80 to 81 atoms): 20 to 25 s each on 16 vCPUs (AMD EPYC, Intel Xeon)."]}